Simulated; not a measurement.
{"series": "The (111) films of Al (fcc), with Cl on the upper face", "what_changes": "the thickness", "about": "These values are gathered from the members' own records, and the series may have further members that aren't given here. A pair of members is compared in the methods that have both. The methods disagree on it if two put it in opposite orders, each by more than any stated margin, and it's otherwise too close to tell if one is within that margin. Signs are counted likewise. A percentage is null where the mean size is within the margin. Agreement between methods doesn't show that they're right.", "quantities": [{"quantity": "the ballistic conductance per area along [10-1], in 1/(fΩ m²)", "methods_and_checks": ["Plane-wave DFT in VASP, for perfect, free-standing cuts through the crystal, relaxed in r²SCAN, and scaled to each other method's lattice. The cover has one atom in every 2 repeats of the bare film, or 7.3 per nm². It's perfectly ordered, so it changes the bands but scatters nothing. Its atoms lie 2.8 Å apart, in rows that are 4.9 Å apart and run at 60° to [10-1] and 30° to [1-21]. Sizes are nominal. The ballistic conductance counts the open channels at 300 K, and isn't a resistivity. It hasn't been checked against measurements."], "members": [{"member": "0.69 nm, of Al6Cl", "note": "An atom moved by 1.0 Å from the bare film, so this has partly rebuilt itself, and may no longer have the named faces or the crystal's packing. Cl atoms this close in their rows probably repel one another, so they bind more weakly than in a sparser cover, and their overlap may be much of the change in conductance.", "r²SCAN": 1.42, "PBEsol": 1.45, "RPBE": 1.43}, {"member": "1.15 nm, of Al10Cl", "note": "Cl atoms this close in their rows probably repel one another, so they bind more weakly than in a sparser cover, and their overlap may be much of the change in conductance.", "r²SCAN": 0.911, "PBEsol": 0.911, "RPBE": 0.898}], "agreement": {"margin": 0.04, "all methods": {"on_each_member's_sign": {"agree": 2, "disagree": 0}, "on_each_pair's_order": {"agree": 1, "disagree": 0}}, "PBEsol against r²SCAN": {"on_each_member's_sign": {"agree": 2, "disagree": 0}, "on_each_pair's_order": {"agree": 1, "disagree": 0}, "mean_difference": 0.015, "mean_absolute_difference_as_percent_of_the_mean_size": 1.3, "mean_absolute_difference_in_changes_between_members_as_percent_of_their_mean_size": 5.9}, "RPBE against r²SCAN": {"on_each_member's_sign": {"agree": 2, "disagree": 0}, "on_each_pair's_order": {"agree": 1, "disagree": 0}, "mean_difference": -0.0015, "mean_absolute_difference_as_percent_of_the_mean_size": 1.0, "mean_absolute_difference_in_changes_between_members_as_percent_of_their_mean_size": 4.5}}}, {"quantity": "the ballistic conductance per area along [1-21], in 1/(fΩ m²)", "methods_and_checks": ["Plane-wave DFT in VASP, for perfect, free-standing cuts through the crystal, relaxed in r²SCAN, and scaled to each other method's lattice. The cover has one atom in every 2 repeats of the bare film, or 7.3 per nm². It's perfectly ordered, so it changes the bands but scatters nothing. Its atoms lie 2.8 Å apart, in rows that are 4.9 Å apart and run at 60° to [10-1] and 30° to [1-21]. Sizes are nominal. The ballistic conductance counts the open channels at 300 K, and isn't a resistivity. It hasn't been checked against measurements."], "members": [{"member": "0.69 nm, of Al6Cl", "note": "An atom moved by 1.0 Å from the bare film, so this has partly rebuilt itself, and may no longer have the named faces or the crystal's packing. Cl atoms this close in their rows probably repel one another, so they bind more weakly than in a sparser cover, and their overlap may be much of the change in conductance.", "r²SCAN": 1.4, "PBEsol": 1.44, "RPBE": 1.42}, {"member": "1.15 nm, of Al10Cl", "note": "Cl atoms this close in their rows probably repel one another, so they bind more weakly than in a sparser cover, and their overlap may be much of the change in conductance.", "r²SCAN": 0.874, "PBEsol": 0.888, "RPBE": 0.884}], "agreement": {"margin": 0.04, "all methods": {"on_each_member's_sign": {"agree": 2, "disagree": 0}, "on_each_pair's_order": {"agree": 1, "disagree": 0}}, "PBEsol against r²SCAN": {"on_each_member's_sign": {"agree": 2, "disagree": 0}, "on_each_pair's_order": {"agree": 1, "disagree": 0}, "mean_difference": 0.027, "mean_absolute_difference_as_percent_of_the_mean_size": 2.4, "mean_absolute_difference_in_changes_between_members_as_percent_of_their_mean_size": 4.9}, "RPBE against r²SCAN": {"on_each_member's_sign": {"agree": 2, "disagree": 0}, "on_each_pair's_order": {"agree": 1, "disagree": 0}, "mean_difference": 0.015, "mean_absolute_difference_as_percent_of_the_mean_size": 1.3, "mean_absolute_difference_in_changes_between_members_as_percent_of_their_mean_size": 1.9}}}, {"quantity": "the adsorption energy over half a molecule, in eV", "methods_and_checks": ["Plane-wave DFT in VASP, for perfect, free-standing cuts through the crystal, relaxed in r²SCAN, and scaled to each other method's lattice. The cover has one atom in every 2 repeats of the bare film, or 7.3 per nm². It's perfectly ordered, so it changes the bands but scatters nothing. Its atoms lie 2.8 Å apart, in rows that are 4.9 Å apart and run at 60° to [10-1] and 30° to [1-21]. Sizes are nominal. The ballistic conductance counts the open channels at 300 K, and isn't a resistivity. It hasn't been checked against measurements."], "members": [{"member": "0.69 nm, of Al6Cl", "note": "An atom moved by 1.0 Å from the bare film, so this has partly rebuilt itself, and may no longer have the named faces or the crystal's packing. Cl atoms this close in their rows probably repel one another, so they bind more weakly than in a sparser cover, and their overlap may be much of the change in conductance.", "r²SCAN": -1.61, "PBEsol": -1.62, "RPBE": -1.34}, {"member": "1.15 nm, of Al10Cl", "note": "Cl atoms this close in their rows probably repel one another, so they bind more weakly than in a sparser cover, and their overlap may be much of the change in conductance.", "r²SCAN": -1.57, "PBEsol": -1.61, "RPBE": -1.27}], "agreement": {"margin": 0.03, "all methods": {"on_each_member's_sign": {"agree": 2, "disagree": 0}, "on_each_pair's_order": {"agree": 0, "disagree": 0, "too_close_to_tell": 1}}, "PBEsol against r²SCAN": {"on_each_member's_sign": {"agree": 2, "disagree": 0}, "on_each_pair's_order": {"agree": 0, "disagree": 0, "too_close_to_tell": 1}, "mean_difference": -0.025, "mean_absolute_difference_as_percent_of_the_mean_size": 1.6, "mean_absolute_difference_in_changes_between_members_as_percent_of_their_mean_size": 75.0}, "RPBE against r²SCAN": {"on_each_member's_sign": {"agree": 2, "disagree": 0}, "on_each_pair's_order": {"agree": 1, "disagree": 0}, "mean_difference": 0.285, "mean_absolute_difference_as_percent_of_the_mean_size": 17.9, "mean_absolute_difference_in_changes_between_members_as_percent_of_their_mean_size": 75.0}}}]}